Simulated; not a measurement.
{"material": "Cmcm LaRh(010) on I-42d CuPN₂(101)", "family": "metals on semiconductors and insulators", "design": {"substrate": "CuPN2", "film": "LaRh", "fit": 1}, "method": "One abrupt interface between two stoichiometric slabs in vacuum, at 0 K, with the film strained to the substrate. Each crystal was relaxed beforehand in r²SCAN+rVV10 in VASP. The learned potential PET-MAD ranked its faces and endings, and with D3 chose the arrangement, and but for a ferromagnet set the film's thinning and inner displacements and each slab's far face, which DFT holds as they are. r²SCAN+rVV10 in our DFT code (PAW, 480 eV, dipole correction) relaxed up to 6 Å on each side of the interface, and the same atoms of each slab alone, for up to three pairs of endings. The values are those of the pair with the highest work of separation less what its two cuts cost in the potential. Band edges are those of the unstrained bulk crystals in HSE06, plus any spin–orbit shift from r²SCAN in VASP, lined up by the atoms' potentials in each slab's middle, and followed to the interface along any field there.", "check_against_measurements": {"summary": "The barriers were compared with published measurements on 249 pairs, whatever face was measured and with a pair's two barriers related by its measured gap, and were 0.45 eV off for electrons and 0.53 for holes (root mean square), with the largest misses on wide gaps. Their differences between two substrates under one metal beat predicting none, though for electrons only narrowly without the gaps of over 5 eV, but those between two metals on one substrate didn't: they were 0.44 eV off against 0.38, though 70% of those measured at 0.2 eV or more had the right sign. The works were compared with those of 62 pairs, mostly from liquid drops on ceramics or glass and then raised by 28% (the median by which the solid metals' calculated surface energies exceed their liquids' measured surface tensions), and were 0.76 J/m² too high on average, most of all on nitrides, SiC and diamond, and their differences were worse than predicting none (1.04 against 0.54 J/m²). The dipole is unchecked. Where two metals' barriers were calculated to differ by 0.65 eV or more, the measured difference was typically a third of that, so a ranking of metals is the calculation's, and may not hold in real contacts. The 25 electron barriers that were calculated at 0.6 eV or less, with 1.5 eV or more for holes, were 0.5 eV too low on average. About a fifth of the library was added after this comparison: most of its magnets, ordered alloys and semimetals, every crystal of over 24 atoms, and those with Pr, Nd or a noble gas. Eleven electron barriers with those metals, seven of them Cr's, were then 0.77 eV off, or 0.43 without Cr on BN, which was 2.2 eV too low. Three more were stopped unfinished.", "properties": {"electron barrier": {"bar": "missed, with an error in a change of substrate of 0.63 eV, against a bar of 0.40 and 1.31 for predicting no change", "least_change_taken_as_resolved": "0.65 eV"}, "hole barrier": {"bar": "missed, with an error in a change of substrate of 0.80 eV, against a bar of 0.40 and 1.71 for predicting no change", "least_change_taken_as_resolved": "0.8 eV"}}, "failed": {"a barrier's change between two metals on one substrate": "an error of 0.44 eV, against a bar of 0.40 and 0.38 for predicting no change", "work of separation": "an error in a change of 1.04 J/m², against a bar of 0.45 and 0.54 for predicting no change"}}, "warnings": ["Nothing tests whether the two crystals would react, or whether this interface could be grown. Other faces, endings or oxygen contents can give very different values."], "caution": "Some of these results are doubtful; see the notes after them.", "substrate": {"formula": "CuPN2", "space_group": "I-42d", "lattice_lengths_A": [4.45, 4.45, 7.667], "face": "(101)", "cells_in_the_ending": 2, "outer_planes_before_relaxing": "Cu, N at 0.5 Å, Cu at 1.0 Å, P₂N₂ at 1.8 Å", "hse06_gap_eV": 3.29, "spin_orbit_coupling_included": true, "bare_ionisation_energy_eV": 6.27, "bare_electron_affinity_eV": 2.98}, "film": {"formula": "LaRh", "space_group": "Cmcm", "lattice_lengths_A": [3.966, 11.513, 4.098], "face": "(010)", "cells_in_the_ending": 1, "outer_planes_before_relaxing": "La, Rh at 0.6 Å, Rh at 2.6 Å", "bare_work_function_eV": 2.78}, "fit": "5 cells of LaRh(010) on 4 of CuPN₂(101), with [201] along [10-1], in 78.9 Å² and 200 atoms; the film is strained by +0.1% and −2.9% in the plane and +2.5% along its normal", "values": {"electron_barrier_eV": 1.85, "hole_barrier_eV": 1.44, "work_of_separation_J_per_m2": 3.12, "shortest_distance_across_A": 2.26, "interface_dipole_eV": -2.05}, "standard_errors": {}, "definitions": {"electron_barrier_eV": "The substrate's conduction edge less the Fermi level.", "hole_barrier_eV": "The Fermi level less the substrate's valence edge.", "work_of_separation_J_per_m2": "The energy to part the interface into two relaxed slabs, with the film still strained.", "shortest_distance_across_A": "The shortest distance between an atom of the substrate and one of the film.", "interface_dipole_eV": "How far joining raises the film's levels against the substrate's, from where a common vacuum level puts them."}, "search": ["the learned potential PET-MAD, with D3's dispersion, relaxed 32 placings, and has a work of separation of 3.32 J/m² for this one", "CuPN₂(101) is made neutral by a partly filled outer plane, and ends, before relaxing and in 2 cells of its face, in Cu, N at 0.5 Å, Cu at 1.0 Å, P₂N₂ at 1.8 Å", "LaRh ends, before relaxing and in one cell of its face, in La, Rh at 0.6 Å, Rh at 2.6 Å"], "other_endings": [], "bonding": "shortest distance across 2.26 Å (Rh–N, the film's atom first); contacts within 1.17 times their covalent radii and 0.7 Å of both atoms' shortest: Rh–N 1.3 per nm² at 2.26 Å, Rh–P 1.3 per nm² at 2.30 Å, La–N 16.5 per nm² at 2.49–2.99 Å, Rh–Cu 6.3 per nm² at 2.55–2.67 Å, La–Cu 10.1 per nm² at 2.87–3.21 Å, La–P 3.8 per nm² at 3.05–3.17 Å", "structure": {"cell_A": [[0.0, 8.865, 0.0], [-8.9, 0.0, 0.0], [0.0, 0.0, 43.2]], "symbols": "Cu N Cu N N P P N N P P N N Cu Cu N N Cu Cu N N P P N N P P N N Cu Cu N N Cu Cu N N P P N N P P N N Cu Cu N N Cu Cu N N P P N N P P N N Cu Cu N N Cu Cu N N P P N N P P N N Cu N Cu Cu N Cu N N P P N N P P N N Cu Cu N N Cu Cu N N P P N N P P N N Cu Cu N N Cu Cu N N P P N N P P N N Cu Cu N N Cu Cu N N P P N N P P N N Cu Cu N N Cu Cu N N P P N N P P N N Cu N Cu La Rh Rh La La Rh Rh La La Rh Rh La La Rh Rh La La Rh Rh La La Rh Rh La La Rh Rh La La Rh Rh La La Rh Rh La La Rh Rh La", "substrate_atoms": 160, "positions_from_the_learned_potential_A": [[-4.44, 6.99, 6.77], [-2.9, 8.02, 6.88], [-4.23, 0.45, 7.58], [-1.14, 6.46, 8.22], [-3.33, 2.1, 8.19], [-2.24, 7.7, 8.29], [-4.48, 3.33, 8.19], [-3.7, 4.66, 8.88], [-1.44, 0.25, 8.82], [-4.44, 6.03, 9.29], [-2.21, 1.66, 9.27], [-3.32, 7.24, 9.53], [-1.09, 2.83, 9.53], [-4.44, 8.81, 10.22], [-2.22, 4.38, 10.17], [-0.77, 5.77, 10.76], [-2.98, 1.33, 10.74], [-2.23, 7.14, 11.22], [-4.47, 2.68, 11.2], [-1.11, 8.71, 12.02], [-3.34, 4.27, 12.01], [-2.23, 1.05, 12.16], [-4.45, 5.48, 12.16], [-3.71, 6.87, 12.66], [-1.49, 2.43, 12.66], [-4.45, 8.25, 13.14], [-2.22, 3.82, 13.14], [-3.34, 0.59, 13.3], [-1.11, 5.02, 13.3], [-4.45, 2.16, 14.1], [-2.22, 6.6, 14.1], [-0.74, 7.98, 14.58], [-2.96, 3.55, 14.58], [-2.22, 0.51, 15.06], [-4.45, 4.94, 15.06], [-1.11, 2.08, 15.87], [-3.34, 6.51, 15.87], [-2.22, 3.28, 16.03], [-4.45, 7.71, 16.03], [-3.71, 0.24, 16.51], [-1.49, 4.67, 16.51], [-4.45, 1.62, 16.99], [-2.22, 6.06, 16.99], [-3.34, 2.82, 17.14], [-1.11, 7.25, 17.14], [-4.45, 4.4, 17.95], [-2.22, 8.83, 17.95], [-0.74, 1.35, 18.43], [-2.96, 5.78, 18.43], [-2.22, 2.74, 18.91], [-4.45, 7.17, 18.91], [-1.11, 4.32, 19.72], [-3.34, 8.75, 19.72], [-2.22, 5.51, 19.88], [-4.45, 1.08, 19.88], [-3.71, 2.47, 20.36], [-1.49, 6.9, 20.36], [-4.45, 3.85, 20.85], [-2.22, 8.3, 20.83], [-3.34, 5.06, 21.01], [-1.12, 0.64, 20.99], [-4.43, 6.64, 21.79], [-2.28, 2.19, 21.87], [-0.77, 3.6, 22.24], [-2.96, 8.05, 22.28], [-2.29, 4.98, 22.78], [-4.46, 0.55, 22.86], [-1.11, 6.51, 23.5], [-3.31, 2.08, 23.66], [-2.18, 7.75, 23.7], [-4.48, 3.24, 23.79], [-3.81, 4.67, 24.39], [-1.4, 0.25, 24.22], [-4.5, 6.18, 24.71], [-2.15, 1.64, 24.87], [-3.29, 7.31, 24.81], [-1.05, 2.9, 24.79], [-2.11, 4.63, 25.33], [-0.65, 5.72, 26.1], [-8.87, 0.27, 25.81], [-8.89, 6.99, 6.77], [-7.35, 8.02, 6.88], [-8.68, 0.45, 7.58], [-5.59, 6.46, 8.22], [-7.78, 2.1, 8.19], [-6.69, 7.7, 8.29], [-0.03, 3.33, 8.19], [-8.15, 4.66, 8.88], [-5.89, 0.25, 8.82], [-8.89, 6.03, 9.29], [-6.66, 1.66, 9.27], [-7.77, 7.24, 9.53], [-5.54, 2.83, 9.53], [-8.89, 8.81, 10.22], [-6.67, 4.38, 10.17], [-5.22, 5.77, 10.76], [-7.43, 1.33, 10.74], [-6.68, 7.14, 11.22], [-0.02, 2.68, 11.2], [-5.56, 8.71, 12.02], [-7.79, 4.27, 12.01], [-6.68, 1.05, 12.16], [-0.0, 5.48, 12.16], [-8.16, 6.87, 12.66], [-5.94, 2.43, 12.66], [-8.9, 8.25, 13.14], [-6.68, 3.82, 13.14], [-7.79, 0.59, 13.3], [-5.56, 5.02, 13.3], [-8.9, 2.16, 14.1], [-6.68, 6.6, 14.1], [-5.19, 7.98, 14.58], [-7.41, 3.55, 14.58], [-6.68, 0.51, 15.06], [-8.9, 4.94, 15.06], [-5.56, 2.08, 15.87], [-7.79, 6.51, 15.87], [-6.68, 3.28, 16.03], [-8.9, 7.71, 16.03], [-8.16, 0.24, 16.51], [-5.94, 4.67, 16.51], [-8.9, 1.62, 16.99], [-6.68, 6.06, 16.99], [-7.79, 2.82, 17.14], [-5.56, 7.25, 17.14], [-8.9, 4.4, 17.95], [-6.68, 8.83, 17.95], [-5.19, 1.35, 18.43], [-7.41, 5.78, 18.43], [-6.68, 2.74, 18.91], [-8.9, 7.17, 18.91], [-5.56, 4.32, 19.72], [-7.79, 8.75, 19.72], [-6.68, 5.51, 19.88], [-8.9, 1.08, 19.88], [-8.16, 2.47, 20.36], [-5.94, 6.9, 20.36], [-8.9, 3.86, 20.82], [-6.67, 8.29, 20.83], [-7.79, 5.06, 21.0], [-5.55, 0.62, 21.01], [-0.01, 6.62, 21.76], [-6.64, 2.2, 21.75], [-5.17, 3.57, 22.32], [-7.46, 8.0, 22.24], [-6.63, 4.96, 22.77], [-0.02, 0.53, 22.76], [-5.56, 6.56, 23.49], [-7.78, 2.11, 23.43], [-6.72, 7.71, 23.69], [-8.88, 3.3, 23.64], [-8.1, 4.66, 24.14], [-6.02, 0.25, 24.15], [-0.01, 6.04, 24.65], [-6.86, 1.61, 24.74], [-7.82, 7.26, 24.81], [-5.59, 2.75, 24.91], [-6.92, 4.09, 25.72], [-5.25, 6.26, 26.13], [-7.19, 1.36, 27.28], [-1.67, 2.97, 36.43], [-7.89, 2.09, 35.85], [-2.57, 4.76, 33.79], [-8.79, 3.87, 33.24], [-2.71, 4.88, 30.62], [-0.05, 3.91, 30.33], [-2.48, 1.4, 27.11], [-0.52, 3.26, 27.36], [-7.01, 4.75, 36.43], [-4.33, 3.86, 35.85], [-7.91, 6.53, 33.79], [-5.23, 5.64, 33.24], [-7.92, 6.53, 30.77], [-5.54, 5.45, 30.22], [-7.05, 3.95, 28.33], [-4.48, 3.84, 27.2], [-3.45, 6.52, 36.43], [-0.77, 5.63, 35.85], [-4.35, 8.31, 33.79], [-1.67, 7.41, 33.24], [-4.36, 8.29, 30.43], [-1.65, 7.38, 30.32], [-4.36, 6.48, 28.1], [-2.04, 7.22, 27.4], [-8.79, 8.29, 36.43], [-6.11, 7.41, 35.85], [-0.79, 1.21, 33.79], [-7.01, 0.32, 33.24], [-0.73, 1.22, 30.66], [-6.99, 0.24, 29.97], [-0.15, 8.76, 28.33], [-7.34, 6.64, 27.32], [-5.23, 1.2, 36.43], [-2.55, 0.32, 35.85], [-6.13, 2.99, 33.79], [-3.45, 2.1, 33.24], [-6.13, 2.84, 30.71], [-2.78, 2.56, 29.66], [-4.96, 1.43, 28.59], [-4.67, 0.15, 26.21]], "relaxed_positions_A": [[-4.44, 6.99, 6.77], [-2.9, 8.02, 6.88], [-4.23, 0.45, 7.58], [-1.14, 6.46, 8.22], [-3.33, 2.1, 8.19], [-2.24, 7.7, 8.29], [-4.48, 3.33, 8.19], [-3.7, 4.66, 8.88], [-1.44, 0.25, 8.82], [-4.44, 6.03, 9.29], [-2.21, 1.66, 9.27], [-3.32, 7.24, 9.53], [-1.09, 2.83, 9.53], [-4.44, 8.81, 10.22], [-2.22, 4.38, 10.17], [-0.77, 5.77, 10.76], [-2.98, 1.33, 10.74], [-2.23, 7.14, 11.22], [-4.47, 2.68, 11.2], [-1.11, 8.71, 12.02], [-3.34, 4.27, 12.01], [-2.23, 1.05, 12.16], [-4.45, 5.48, 12.16], [-3.71, 6.87, 12.66], [-1.49, 2.43, 12.66], [-4.45, 8.25, 13.14], [-2.22, 3.82, 13.14], [-3.34, 0.59, 13.3], [-1.11, 5.02, 13.3], [-4.45, 2.16, 14.1], [-2.22, 6.6, 14.1], [-0.74, 7.98, 14.58], [-2.96, 3.55, 14.58], [-2.22, 0.51, 15.06], [-4.45, 4.94, 15.06], [-1.11, 2.08, 15.87], [-3.34, 6.51, 15.87], [-2.22, 3.28, 16.03], [-4.45, 7.71, 16.03], [-3.71, 0.24, 16.51], [-1.49, 4.67, 16.51], [-4.45, 1.62, 16.99], [-2.22, 6.06, 16.99], [-3.34, 2.82, 17.14], [-1.11, 7.25, 17.14], [-4.45, 4.4, 17.95], [-2.22, 8.83, 17.95], [-0.74, 1.35, 18.43], [-2.96, 5.78, 18.43], [-2.22, 2.74, 18.91], [-4.45, 7.17, 18.91], [-1.11, 4.32, 19.72], [-3.34, 8.75, 19.72], [-2.22, 5.51, 19.88], [-4.45, 1.08, 19.88], [-3.71, 2.47, 20.36], [-1.49, 6.9, 20.36], [-4.45, 3.85, 20.84], [-2.23, 8.29, 20.84], [-3.34, 5.06, 21.01], [-1.11, 0.63, 21.01], [-4.44, 6.63, 21.83], [-2.25, 2.17, 21.85], [-0.78, 3.59, 22.26], [-2.96, 8.05, 22.3], [-2.26, 5.0, 22.75], [-4.46, 0.55, 22.82], [-1.12, 6.53, 23.53], [-3.3, 2.1, 23.62], [-2.22, 7.76, 23.75], [-4.46, 3.26, 23.75], [-3.81, 4.66, 24.4], [-1.45, 0.24, 24.33], [-4.5, 6.16, 24.79], [-2.25, 1.65, 24.91], [-3.33, 7.33, 24.86], [-1.08, 2.86, 24.85], [-2.13, 4.7, 25.33], [-0.68, 5.77, 26.14], [-8.7, 0.08, 25.72], [-8.89, 6.99, 6.77], [-7.35, 8.02, 6.88], [-8.68, 0.45, 7.58], [-5.59, 6.46, 8.22], [-7.78, 2.1, 8.19], [-6.69, 7.7, 8.29], [-0.03, 3.33, 8.19], [-8.15, 4.66, 8.88], [-5.89, 0.25, 8.82], [-8.89, 6.03, 9.29], [-6.66, 1.66, 9.27], [-7.77, 7.24, 9.53], [-5.54, 2.83, 9.53], [-8.89, 8.81, 10.22], [-6.67, 4.38, 10.17], [-5.22, 5.77, 10.76], [-7.43, 1.33, 10.74], [-6.68, 7.14, 11.22], [-0.02, 2.68, 11.2], [-5.56, 8.71, 12.02], [-7.79, 4.27, 12.01], [-6.68, 1.05, 12.16], [-0.0, 5.48, 12.16], [-8.16, 6.87, 12.66], [-5.94, 2.43, 12.66], [-8.9, 8.25, 13.14], [-6.68, 3.82, 13.14], [-7.79, 0.59, 13.3], [-5.56, 5.02, 13.3], [-8.9, 2.16, 14.1], [-6.68, 6.6, 14.1], [-5.19, 7.98, 14.58], [-7.41, 3.55, 14.58], [-6.68, 0.51, 15.06], [-8.9, 4.94, 15.06], [-5.56, 2.08, 15.87], [-7.79, 6.51, 15.87], [-6.68, 3.28, 16.03], [-8.9, 7.71, 16.03], [-8.16, 0.24, 16.51], [-5.94, 4.67, 16.51], [-8.9, 1.62, 16.99], [-6.68, 6.06, 16.99], [-7.79, 2.82, 17.14], [-5.56, 7.25, 17.14], [-8.9, 4.4, 17.95], [-6.68, 8.83, 17.95], [-5.19, 1.35, 18.43], [-7.41, 5.78, 18.43], [-6.68, 2.74, 18.91], [-8.9, 7.17, 18.91], [-5.56, 4.32, 19.72], [-7.79, 8.75, 19.72], [-6.68, 5.51, 19.88], [-8.9, 1.08, 19.88], [-8.16, 2.47, 20.36], [-5.94, 6.9, 20.36], [-8.9, 3.86, 20.83], [-6.68, 8.29, 20.84], [-7.79, 5.05, 21.0], [-5.56, 0.62, 21.01], [-0.01, 6.62, 21.78], [-6.65, 2.2, 21.76], [-5.16, 3.59, 22.3], [-7.45, 7.99, 22.26], [-6.68, 4.94, 22.76], [-0.07, 0.51, 22.8], [-5.56, 6.52, 23.56], [-7.8, 2.1, 23.44], [-6.7, 7.7, 23.7], [-8.92, 3.28, 23.68], [-8.14, 4.65, 24.18], [-5.99, 0.24, 24.15], [-0.03, 6.04, 24.69], [-6.8, 1.63, 24.7], [-7.79, 7.23, 24.84], [-5.58, 2.77, 24.84], [-7.18, 3.9, 25.8], [-5.16, 6.18, 26.26], [-7.34, 1.64, 26.91], [-1.77, 2.89, 36.58], [-8.0, 2.0, 36.0], [-2.67, 4.68, 33.94], [-8.89, 3.78, 33.39], [-2.72, 4.7, 30.68], [-0.13, 3.86, 30.4], [-2.95, 1.55, 27.09], [-0.78, 3.27, 27.43], [-7.11, 4.66, 36.58], [-4.44, 3.78, 36.0], [-8.01, 6.45, 33.94], [-5.33, 5.56, 33.39], [-8.01, 6.43, 30.91], [-5.53, 5.41, 30.11], [-7.22, 3.77, 28.36], [-4.62, 3.79, 27.14], [-3.55, 6.43, 36.58], [-0.88, 5.55, 36.0], [-4.45, 8.22, 33.94], [-1.77, 7.33, 33.39], [-4.41, 8.21, 30.54], [-1.76, 7.28, 30.17], [-3.94, 6.44, 28.15], [-1.88, 7.64, 27.26], [-8.89, 8.21, 36.58], [-6.22, 7.32, 36.0], [-0.89, 1.13, 33.94], [-7.11, 0.24, 33.39], [-0.89, 1.13, 30.66], [-7.02, 0.22, 30.6], [0.59, 8.65, 28.35], [-7.36, 6.42, 27.42], [-5.33, 1.12, 36.58], [-2.66, 0.23, 36.0], [-6.23, 2.9, 33.94], [-3.55, 2.01, 33.39], [-6.13, 2.89, 30.87], [-3.14, 2.24, 29.82], [-5.4, 1.36, 28.67], [-5.01, -0.08, 26.48]], "largest_force_eV_per_A": 0.044}, "notes_on_the_results": {"known_limit": "The crystals have begun to react or mix, which the values include, where atoms have lost at least half of their shortest bonds to their own crystal and are bonded to the other: 1 Cu of CuPN₂ (from N to Rh). Against measurements of liquid metals on crystals with a gap, this method's works of separation did worse than predicting no change. They are those of ideal, clean faces, and can be many times the measured ones, above all on diamond, SiC and nitrides. Our DFT code often warns that a k-mesh, which is shifted off Γ, lacks the crystal's symmetry. For 107 bulk crystals with that warning, the HSE06 gaps were within 0.1 eV of VASP's. Its effect on the slabs is untested.", "warnings": ["The slab of CuPN₂ carries a field, by which its levels are put 0.19 eV lower at the interface than in its middle. The values are less sure for that.", "Alone, the slab of CuPN₂ has states deep in its gap, as a face that isn't fully reconstructed does. Its bare levels, the dipole and the work may therefore be far from a real surface's.", "The interface has rearranged, moving an atom of Cu in CuPN₂ by 3.4 Å and an atom of La in LaRh by 2.6 Å. The work includes that, and another search could end elsewhere."]}, "run_times": ["structure search with the learned potential PET-MAD and D3 (200 atoms): 477 s on 16 vCPUs (Intel Xeon).", "r²SCAN+rVV10 potentials and edges of a bulk crystal in our DFT code (8 atoms): 6 s on 16 vCPUs (AMD EPYC).", "HSE06 band edges of a bulk crystal in our DFT code (8 atoms): 8 s on 16 vCPUs (AMD EPYC).", "r²SCAN+rVV10 relaxation of a slab in our DFT code, 2 runs (160 to 200 atoms): 242 to 759 s each on 16 vCPUs (AMD EPYC).", "r²SCAN+rVV10 single point of a slab in our DFT code, 2 runs (160 to 200 atoms): 185 to 489 s each on 16 vCPUs (AMD EPYC, Intel Xeon).", "r²SCAN+rVV10 relaxation of a slab in our DFT code (40 atoms): 134 s on 16 vCPUs (Intel Xeon).", "r²SCAN+rVV10 single point of a slab in our DFT code (40 atoms): 255 s on 16 vCPUs (AMD EPYC)."]}